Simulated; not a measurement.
{"formula": "LaNiC", "space_group": "P4_2/mmc", "property": "plasma frequency and Fermi velocity", "method": {"name": "r²SCAN", "program": "The DFT code and BoltzTraP2 26.3.1", "known_error": "In our tests on 28 metals, its plasma frequencies missed the measured ones by 13% in the median and were mostly too high, most of all in the magnets Fe and FeSn, at 1.7 and 2.6 times the measured."}, "notes": ["BoltzTraP2 interpolated the bands from 192 irreducible k-points. The sums over the Fermi surface are at 300 K, without spin–orbit coupling. The plasma frequency is Drude's, unscreened. All electrons are taken to have one mean free path λ, which isn't calculated. Correlations that make electrons heavier are left out."], "structure": {"cell": {"a": 3.679, "c": 7.662}, "sites": [["La", "2e", 0, 0, 0.25], ["Ni", "2b", 0.5, 0.5, 0], ["C", "2c", 0, 0.5, 0]], "relaxed_in": "r²SCAN", "starting_structure": "a guess, made by putting other elements into a known structure and scaling its cell"}, "values": {"plasma_frequency_eV": 3.43, "rms_fermi_velocity_1e5_m_per_s": 4.54, "resistivity_times_mean_free_path_1e-16_ohm_m2": 19.7, "lowest_plasma_frequency_eV": 1.56, "highest_plasma_frequency_eV": 4.05, "resistivity_times_mean_free_path_along_best_axis_1e-16_ohm_m2": 14.1, "resistivity_times_mean_free_path_along_worst_axis_1e-16_ohm_m2": 90.5}, "ground_state": {"method": "r²SCAN", "program": "dft", "energy_above_hull_meV_per_atom": 0, "magnetic_order": "none"}, "notes_on_the_results": {"notes": ["The plasma frequency is 4.05 eV in the ab plane and 1.56 along c, with a root mean square of 3.43. On their own k-mesh, these sums have 0.38 states per eV and atom at the Fermi level.", "The resistivity times λ is 14.1 × 10⁻¹⁶ Ω m² in the ab plane and 90.5 along c, with a harmonic mean of 19.7."]}, "run_times": {"this_property": ["r²SCAN single point with band energies, 3 runs (6 atoms, 432 k-points): from 11 s (bands at 75 k-points) to 19 s (bands at 320 k-points) on 4 vCPUs (AMD EPYC), summing to 48 s.", "BoltzTraP2, band interpolation and Boltzmann transport, 2 runs (6 atoms, 5 bands): 3 s (75 irreducible k-points) and 4 s (192 irreducible k-points) on 4 vCPUs (AMD EPYC).", "Together these used 3.7 vCPU-minutes."]}}